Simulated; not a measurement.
{"formula": "LaNiPdGa2", "space_group": "P4/nmm", "property": "orbital make-up of the electronic states", "method": {"name": "r²SCAN, with Löwdin's projections of the states", "program": "our DFT code", "known_error": "In our tests on 61 crystals, our DFT code and VASP agreed within 0.05 eV on a centre and 1 point on a share nine times in ten, but another choice of orbitals often changes a share by 10 to 60% of itself, and typically moves a centre by 0.1 eV, or by 0.3 for an early metal's d and 0.7 for a metal's p."}, "notes": ["Our DFT code projects the states on free atoms' orbitals, made orthogonal by Löwdin's method, and our own script averages over energy, so counts and shares are approximate.", "A shell's centre is the mean energy of the middle 80% of its filled states, over all its element's atoms, and its marks are the means around their 10% and 90% points. Its count includes its share of the bonds, so a formally empty shell has one too.", "Energies are from the Fermi level, and states are counted down to −12 eV, or −17 for La 5d, Ga 4s and Ga 4p. A shell may have gaps between its marks, so its centre is a mean and needn't be a level. Weight in a distant band can pull a mark far out, and the centre too.", "Densities of states are of both spins, and are converged to about 5%, except beside narrow peaks and in dips. Those at the Fermi level are averaged over about 0.1 eV, so beside a steep edge they take in its tail.", "The rest of the states lies in shells that aren't named, such as most elements' outer s, or in no orbital, as between the atoms. Most metals' empty p shells aren't projected on, so their neighbours' counts and shares take in part of that weight.", "The d shell of La is wide enough to take in part of the neighbours' states, so its weight in the filled states and at the Fermi level can be too high.", "The f shell of La is empty in the free atom, so its count is mixed in from other states, and its weight in the filled states and at the Fermi level depends much on the projection."], "values": {"filled_shells": {"La 5d": {"electrons_per_atom": 2.1, "centre_eV": -2.52, "lower_mark_eV": -6.8, "upper_mark_eV": -0.2}, "La 4f": {"electrons_per_atom": 0.2, "centre_eV": -1.71, "lower_mark_eV": -4.5, "upper_mark_eV": -0.2}, "Ni 3d": {"electrons_per_atom": 8.9, "centre_eV": -1.8, "lower_mark_eV": -2.7, "upper_mark_eV": -0.9}, "Pd 4d": {"electrons_per_atom": 9.2, "centre_eV": -3.39, "lower_mark_eV": -4.8, "upper_mark_eV": -2.2}, "Ga 4s": {"electrons_per_atom": 1.2, "centre_eV": -6.48, "lower_mark_eV": -8.2, "upper_mark_eV": -2.2}, "Ga 4p": {"electrons_per_atom": 2.2, "centre_eV": -2.65, "lower_mark_eV": -6.2, "upper_mark_eV": -0.3}}, "states_at_the_fermi_level_per_eV_per_atom": 0.83, "mean_states_per_eV_per_atom_in_ranges_from_the_fermi_level": {"−1.5 to 0 eV": 0.68, "−0.3 to 0 eV": 0.75, "0 to 0.3 eV": 0.7, "0 to 1.5 eV": 0.5}, "shares_at_the_fermi_level_percent": {"Ga 4p": 37, "La 5d": 24, "Ni 3d": 14, "Pd 4d": 13, "Ga 4s": 3, "La 4f": 3, "the rest": 8}, "states_at_the_fermi_level_per_eV_per_atom_of_its_element": {"La 5d": 0.98, "La 4f": 0.11, "Ni 3d": 0.57, "Pd 4d": 0.52, "Ga 4s": 0.059, "Ga 4p": 0.77}}, "structure": {"origin_choice": 2, "cell": {"a": 4.267, "c": 10.058}, "sites": [["La", "2c", 0.25, 0.25, 0.2604], ["Ni", "2c", 0.25, 0.25, 0.6235], ["Pd", "2a", 0.75, 0.25, 0], ["Ga", "2b", 0.75, 0.25, 0.5], ["Ga", "2c", 0.25, 0.25, 0.8616]], "relaxed_in": "r²SCAN", "starting_structure": "a guess, made by putting other elements into another crystal's structure, and relaxing or resizing it with learned potentials"}, "ground_state": {"method": "r²SCAN", "program": "our DFT code", "energy_above_hull_meV_per_atom": 4, "magnetic_order": "none"}, "notes_on_the_results": {"notes": ["Within 1.5 eV of the Fermi level the density of states, per eV and atom and averaged over about 0.1 eV, is highest (1.67) at the lower end of that range. Within 1.5 eV of the Fermi level it is lowest (0.34) at +1.30 eV."]}, "run_times": {"this_property": ["Our DFT code, r²SCAN single point with density of states (10 atoms, 256 k-points, 1,792-point k-mesh for the density of states): 24 s on 16 vCPUs (AMD EPYC)."]}}